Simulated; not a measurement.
{"material": "I4/mmm Na₂HgO₂(001) on P6₃/mmc WSe₂(0001)", "family": "junctions of semiconductors and insulators", "design": {"substrate": "WSe2", "film": "Na2HgO2", "fit": 1}, "method": "One abrupt interface between two stoichiometric slabs in vacuum, at 0 K, with the film strained to the substrate. Indices are on the axes of each space group's standard setting. Each crystal was relaxed beforehand in r²SCAN+rVV10 in VASP. The learned potential PET-MAD ranked its faces and endings, and with D3 chose the arrangement, and but for magnetic metals and some other magnets set the film's thinning and inner displacements and each slab's far face, which DFT holds as they are. r²SCAN+rVV10 in our DFT code (PAW, 480 eV, dipole correction) relaxed up to 6 Å on each side of the interface, and the same atoms of each slab alone, for up to three pairs of endings. The values are those of the pair with the highest work of separation less the cost of its two cuts, which is the potential's less what the bare slabs gain in DFT. Band edges are those of the unstrained bulk crystals in HSE06, plus any spin–orbit shift from r²SCAN in VASP, lined up by the atoms' potentials in each slab's middle, and followed to the interface along any field there.", "check_against_measurements": {"summary": "The valence offsets were compared with published measurements on 103 pairs, whatever face was measured, and the conduction offsets on 40, many of them derived from measured gaps. They were 0.91 and 0.93 eV off (root mean square). Half of the valence offsets were within 0.38 eV, but 19 missed by over 1 eV, and the worst by 3.9 eV. Sorted afterwards, those with a face that is said to be made neutral by a partly filled plane, or with a warning of a field, did no better than predicting no change, and those with a gap of over 6 eV were about 1.2 eV off. The work and the dipole are unchecked. About a fifth of the library was added after this comparison: most of its magnets, ordered alloys and semimetals, every crystal of over 24 atoms, and those with Pr, Nd or a noble gas.", "properties": {"valence offset": {"bar": "missed, with a mean error in a change of 0.92 eV, against a bar of 0.35 and 1.76 for predicting no change", "least_change_taken_as_resolved": "0.95 eV"}, "conduction offset": {"bar": "missed, with a mean error in a change of 0.70 eV, against a bar of 0.35 and 1.42 for predicting no change", "least_change_taken_as_resolved": "0.95 eV"}}}, "known_limit": "Our DFT code often warns that a k-mesh, which is shifted off Γ, lacks the crystal's symmetry. For 107 bulk crystals with that warning, the HSE06 gaps were within 0.1 eV of VASP's. Its effect on the slabs is untested.", "warnings": ["Nothing tests how far the two crystals would react in time, or whether this interface could be grown. Other faces, endings or oxygen contents can give very different values."], "substrate": {"formula": "WSe2", "space_group": "P6_3/mmc", "lattice_lengths_A": [3.299, 3.299, 13.083], "face": "(0001)", "cells_in_the_ending": 1, "outer_planes_before_relaxing": "Se, W at 1.7 Å", "on_the_relaxed_bare_face": "each element's outermost atom lies at a depth of 0.0 Å for Se and 1.7 Å for W", "hse06_gap_eV": 1.42, "r2scan_rvv10_gap_without_spin_orbit_coupling_eV": 1.12, "spin_orbit_coupling_included": true, "bare_ionisation_energy_eV": 5.12, "bare_electron_affinity_eV": 3.7}, "film": {"formula": "Na2HgO2", "space_group": "I4/mmm", "lattice_lengths_A": [3.349, 3.349, 13.312], "face": "(001)", "cells_in_the_ending": 1, "outer_planes_before_relaxing": "Na, O at 0.4 Å, Hg at 2.4 Å", "on_the_relaxed_bare_face": "each element's outermost atom lies at a depth of 0.0 Å for Na, 0.3 Å for O and 2.3 Å for Hg", "note": "The lattice lengths are the unstrained crystal's, and the bare levels the strained film's.", "hse06_gap_eV": 2.79, "r2scan_rvv10_gap_without_spin_orbit_coupling_eV": 1.97, "spin_orbit_coupling_included": true, "bare_ionisation_energy_eV": 4.48, "bare_electron_affinity_eV": 1.69}, "fit": "5 cells of Na₂HgO₂(001) on 6 of WSe₂(0001), with [010] along [11-20], in 56.6 Å² and 147 atoms; the film is strained by +2.4% and −1.5% in the plane and +0.1% along its normal", "values": {"valence_offset_eV": 0.2, "conduction_offset_eV": 1.57, "work_of_separation_J_per_m2": 0.31, "shortest_distance_across_A": 3.07, "interface_dipole_eV": -0.44, "alignment": "staggered (type II), with the lower conduction edge in WSe₂ and the higher valence edge in Na₂HgO₂"}, "standard_errors": {}, "definitions": {"valence_offset_eV": "The film's valence edge less the substrate's.", "conduction_offset_eV": "The film's conduction edge less the substrate's.", "work_of_separation_J_per_m2": "The energy to part the interface into two relaxed slabs, with the film still strained.", "shortest_distance_across_A": "The shortest distance between an atom of the substrate and one of the film.", "interface_dipole_eV": "How far joining raises the film's levels against the substrate's, from where a common vacuum level puts them."}, "search": ["the learned potential PET-MAD, with D3's dispersion, relaxed 32 placings, and has a work of separation of 0.46 J/m² for this one", "WSe₂ ends, before relaxing and in one cell of its face, in Se, W at 1.7 Å", "Na₂HgO₂ ends, before relaxing and in one cell of its face, in Na, O at 0.4 Å, Hg at 2.4 Å"], "other_endings": [], "bonding": "shortest distance across 3.07 Å (Na–Se, the film's atom first); contacts within 1.17 times their covalent radii and 0.7 Å of both atoms' shortest: Na–Se 8.8 per nm² at 3.07–3.33 Å", "structure": {"cell_A": [[3.299, 0.0, 0.0], [0.0, 17.144, 0.0], [0.0, 0.0, 57.6]], "symbols": "Se W Se Se W Se Se W Se Se W Se Se W Se Se W Se Se W Se Se W Se Se W Se Se W Se Se W Se Se W Se Se W Se Se W Se Se W Se Se W Se Se W Se Se W Se Se W Se Se W Se Se W Se Se W Se Se W Se Se W Se Na O Hg O Na Na O Hg O Na Na O Hg O Na Na O Hg O Na Na O Hg O Na Na O Hg O Na Na O Hg O Na Na O Hg O Na Na O Hg O Na Na O Hg O Na Na O Hg O Na Na O Hg O Na Na O Hg O Na Na O Hg O Na Na O Hg O Na", "substrate_atoms": 72, "positions_from_the_learned_potential_A": [[1.66, 0.95, 6.83], [0.0, 1.9, 8.49], [1.65, 0.95, 10.15], [3.3, 1.9, 13.47], [1.65, 0.95, 15.13], [3.3, 1.9, 16.8], [1.65, 0.95, 20.01], [3.3, 1.9, 21.68], [1.65, 0.95, 23.34], [3.27, 1.91, 26.64], [1.62, 0.95, 28.3], [3.27, 1.9, 29.96], [0.01, 3.8, 6.83], [1.65, 4.76, 8.49], [0.0, 3.8, 10.15], [1.65, 4.76, 13.47], [3.3, 3.81, 15.13], [1.65, 4.76, 16.8], [3.3, 3.81, 20.01], [1.65, 4.76, 21.68], [3.3, 3.81, 23.34], [1.62, 4.77, 26.64], [3.27, 3.81, 28.3], [1.62, 4.76, 29.97], [1.66, 6.66, 6.83], [0.0, 7.61, 8.49], [1.65, 6.66, 10.15], [-0.0, 7.62, 13.47], [1.65, 6.67, 15.13], [-0.0, 7.62, 16.8], [1.65, 6.67, 20.01], [-0.0, 7.62, 21.68], [1.65, 6.67, 23.34], [3.27, 7.62, 26.65], [1.62, 6.67, 28.31], [3.27, 7.61, 29.97], [0.01, 9.52, 6.83], [1.65, 10.47, 8.49], [0.0, 9.52, 10.15], [1.65, 10.48, 13.47], [3.3, 9.52, 15.13], [1.65, 10.48, 16.8], [3.3, 9.52, 20.01], [1.65, 10.48, 21.68], [3.3, 9.52, 23.34], [1.62, 10.47, 26.65], [3.27, 9.52, 28.31], [1.62, 10.47, 29.98], [1.66, 12.37, 6.83], [0.0, 13.33, 8.49], [1.65, 12.37, 10.15], [-0.0, 13.33, 13.47], [1.65, 12.38, 15.13], [-0.0, 13.33, 16.8], [1.65, 12.38, 20.01], [-0.0, 13.33, 21.68], [1.65, 12.38, 23.34], [3.27, 13.33, 26.65], [1.62, 12.38, 28.31], [3.26, 13.34, 29.97], [0.01, 15.23, 6.83], [1.65, 16.18, 8.49], [0.0, 15.23, 10.15], [1.65, 16.19, 13.47], [3.3, 15.24, 15.13], [1.65, 16.19, 16.8], [3.3, 15.24, 20.01], [1.65, 16.19, 21.68], [3.3, 15.24, 23.34], [1.62, 16.19, 26.64], [3.27, 15.24, 28.31], [1.62, 16.19, 29.96], [0.6, 5.97, 50.77], [2.25, 4.26, 50.46], [2.25, 7.69, 48.47], [2.24, 7.69, 46.49], [0.59, 5.97, 46.13], [2.24, 7.69, 44.2], [0.59, 5.97, 43.83], [0.59, 5.97, 41.83], [0.59, 5.97, 39.84], [2.24, 7.69, 39.47], [0.59, 5.97, 37.53], [2.24, 4.26, 37.18], [2.23, 7.69, 35.19], [2.23, 7.7, 33.2], [0.6, 5.98, 32.82], [0.6, 2.54, 50.77], [2.25, 0.83, 50.46], [2.25, 4.26, 48.47], [2.24, 4.26, 46.49], [0.59, 2.54, 46.13], [2.24, 4.26, 44.2], [0.59, 2.54, 43.83], [0.59, 2.54, 41.83], [0.59, 2.54, 39.84], [2.24, 4.26, 39.47], [0.59, 2.54, 37.53], [2.24, 0.83, 37.18], [2.26, 4.27, 35.2], [2.27, 4.27, 33.21], [0.62, 2.56, 32.86], [0.6, 16.26, 50.77], [2.25, 14.54, 50.46], [2.25, 0.83, 48.47], [2.24, 0.83, 46.49], [0.59, 16.26, 46.13], [2.24, 0.83, 44.2], [0.59, 16.26, 43.83], [0.59, 16.26, 41.83], [0.59, 16.26, 39.84], [2.24, 0.83, 39.47], [0.59, 16.26, 37.53], [2.24, 14.55, 37.19], [2.25, 0.83, 35.2], [2.25, 0.84, 33.22], [0.58, 16.26, 32.85], [0.6, 12.83, 50.77], [2.25, 11.11, 50.46], [2.25, 14.54, 48.47], [2.24, 14.54, 46.49], [0.59, 12.83, 46.13], [2.24, 14.54, 44.2], [0.59, 12.83, 43.83], [0.59, 12.83, 41.83], [0.59, 12.83, 39.84], [2.24, 14.54, 39.47], [0.59, 12.83, 37.53], [2.24, 11.12, 37.19], [2.25, 14.55, 35.2], [2.25, 14.55, 33.22], [0.63, 12.83, 32.86], [0.6, 9.4, 50.77], [2.25, 7.69, 50.46], [2.25, 11.11, 48.47], [2.24, 11.11, 46.49], [0.59, 9.4, 46.13], [2.24, 11.11, 44.2], [0.59, 9.4, 43.83], [0.59, 9.4, 41.83], [0.59, 9.4, 39.84], [2.24, 11.11, 39.47], [0.59, 9.4, 37.53], [2.24, 7.69, 37.17], [2.26, 11.12, 35.2], [2.27, 11.12, 33.22], [0.59, 9.41, 32.82]], "relaxed_positions_A": [[1.66, 0.95, 6.83], [0.0, 1.9, 8.49], [1.65, 0.95, 10.15], [3.3, 1.9, 13.47], [1.65, 0.95, 15.13], [3.3, 1.9, 16.8], [1.65, 0.95, 20.01], [3.3, 1.9, 21.68], [1.65, 0.95, 23.34], [3.27, 1.91, 26.61], [1.62, 0.95, 28.27], [3.27, 1.9, 29.93], [0.01, 3.8, 6.83], [1.65, 4.76, 8.49], [0.0, 3.8, 10.15], [1.65, 4.76, 13.47], [3.3, 3.81, 15.13], [1.65, 4.76, 16.8], [3.3, 3.81, 20.01], [1.65, 4.76, 21.68], [3.3, 3.81, 23.34], [1.62, 4.76, 26.61], [3.27, 3.81, 28.27], [1.62, 4.76, 29.94], [1.66, 6.66, 6.83], [0.0, 7.61, 8.49], [1.65, 6.66, 10.15], [0.0, 7.62, 13.47], [1.65, 6.67, 15.13], [0.0, 7.62, 16.8], [1.65, 6.67, 20.01], [0.0, 7.62, 21.68], [1.65, 6.67, 23.34], [3.28, 7.62, 26.61], [1.63, 6.67, 28.28], [3.28, 7.61, 29.95], [0.01, 9.52, 6.83], [1.65, 10.47, 8.49], [0.0, 9.52, 10.15], [1.65, 10.48, 13.47], [3.3, 9.52, 15.13], [1.65, 10.48, 16.8], [3.3, 9.52, 20.01], [1.65, 10.48, 21.68], [3.3, 9.52, 23.34], [1.63, 10.47, 26.61], [3.28, 9.52, 28.28], [1.63, 10.48, 29.95], [1.66, 12.37, 6.83], [0.0, 13.33, 8.49], [1.65, 12.37, 10.15], [0.0, 13.33, 13.47], [1.65, 12.38, 15.13], [0.0, 13.33, 16.8], [1.65, 12.38, 20.01], [0.0, 13.33, 21.68], [1.65, 12.38, 23.34], [3.27, 13.33, 26.61], [1.62, 12.38, 28.28], [3.27, 13.34, 29.94], [0.01, 15.23, 6.83], [1.65, 16.18, 8.49], [0.0, 15.23, 10.15], [1.65, 16.19, 13.47], [3.3, 15.24, 15.13], [1.65, 16.19, 16.8], [3.3, 15.24, 20.01], [1.65, 16.19, 21.68], [3.3, 15.24, 23.34], [1.63, 16.19, 26.61], [3.28, 15.24, 28.28], [1.63, 16.2, 29.94], [0.6, 5.98, 50.77], [2.26, 4.26, 50.46], [2.25, 7.69, 48.47], [2.24, 7.69, 46.49], [0.6, 5.98, 46.13], [2.24, 7.69, 44.2], [0.6, 5.98, 43.83], [0.6, 5.98, 41.83], [0.6, 5.98, 39.84], [2.24, 7.69, 39.47], [0.59, 5.98, 37.53], [2.24, 4.26, 37.16], [2.24, 7.69, 35.18], [2.24, 7.7, 33.19], [0.6, 5.98, 32.86], [0.6, 2.55, 50.77], [2.26, 0.83, 50.46], [2.25, 4.26, 48.47], [2.24, 4.26, 46.49], [0.6, 2.55, 46.13], [2.24, 4.26, 44.2], [0.6, 2.55, 43.83], [0.6, 2.55, 41.83], [0.6, 2.55, 39.84], [2.24, 4.26, 39.47], [0.6, 2.55, 37.53], [2.24, 0.83, 37.17], [2.26, 4.27, 35.19], [2.26, 4.27, 33.2], [0.61, 2.55, 32.89], [0.6, 16.26, 50.77], [2.26, 14.55, 50.46], [2.25, 0.83, 48.47], [2.24, 0.83, 46.49], [0.6, 16.26, 46.13], [2.24, 0.83, 44.2], [0.6, 16.26, 43.83], [0.6, 16.26, 41.83], [0.6, 16.26, 39.84], [2.24, 0.83, 39.47], [0.6, 16.26, 37.54], [2.24, 14.55, 37.17], [2.25, 0.83, 35.19], [2.25, 0.84, 33.21], [0.59, 16.27, 32.88], [0.6, 12.83, 50.77], [2.26, 11.12, 50.46], [2.25, 14.55, 48.47], [2.24, 14.55, 46.49], [0.6, 12.83, 46.13], [2.24, 14.55, 44.2], [0.6, 12.83, 43.83], [0.6, 12.83, 41.83], [0.6, 12.83, 39.84], [2.24, 14.55, 39.47], [0.6, 12.83, 37.54], [2.25, 11.12, 37.16], [2.25, 14.55, 35.19], [2.25, 14.55, 33.21], [0.61, 12.84, 32.9], [0.6, 9.4, 50.77], [2.26, 7.69, 50.46], [2.25, 11.12, 48.47], [2.24, 11.12, 46.49], [0.6, 9.4, 46.13], [2.24, 11.12, 44.2], [0.6, 9.4, 43.83], [0.6, 9.4, 41.83], [0.6, 9.4, 39.84], [2.24, 11.12, 39.47], [0.59, 9.4, 37.53], [2.24, 7.69, 37.16], [2.26, 11.12, 35.19], [2.26, 11.12, 33.2], [0.6, 9.41, 32.86]], "largest_force_eV_per_A": 0.039}, "run_times": ["structure search with the learned potential PET-MAD and D3 (147 atoms): 199 s on 16 vCPUs (AMD EPYC).", "r²SCAN+rVV10 potentials and edges of a bulk crystal in our DFT code, 2 runs (5 to 6 atoms): 4 to 6 s each on 16 vCPUs (AMD EPYC).", "HSE06 band edges of a bulk crystal in our DFT code, 2 runs (5 to 6 atoms): 7 to 15 s each on 16 vCPUs (AMD EPYC).", "r²SCAN+rVV10 relaxation of a slab in our DFT code, 3 runs (72 to 147 atoms): 62 to 1,168 s each on 16 vCPUs (AMD EPYC, Intel Xeon).", "r²SCAN+rVV10 single point of a slab in our DFT code, 3 runs (72 to 147 atoms): 45 to 550 s each on 16 vCPUs (AMD EPYC)."]}